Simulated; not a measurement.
{"subject": "Diffusion of O along the coincidence interface of Rh(111) with Ti-terminated TiN(111)", "series": ["Solutes and the host's own atoms diffusing along the coincidence interface of Rh(111) with Ti-terminated TiN(111), in which the moving element changes", "Diffusion of O along interfaces of Rh (fcc), in which the liner or cap changes"], "method": "Plane-wave PAW r²SCAN, at a cutoff of 540 eV, with no spin–orbit coupling, zero-point energy, tunnelling or entropy. The periodic cell has 187 sites and one defect, 10.7 Å from its images. Its size is fixed, as are the atoms at its second interface, 13.2 Å away through the Rh and 9.4 Å on the other side. The perfect crystal's cell has 108 sites, and meshes that are about as dense. A learned potential proposed the defect's forms and the hops between them, some of several atoms at once, from 4.5 Å into the Rh, where heights are negative, to 1.0 Å beyond the interface. The guest wasn't tried on the sites of the TiN or inside that, where it may lie lower. An optimiser of ours then relaxed on r²SCAN's forces the forms that might be lowest, and the forms and saddles of the lowest routes, aiming at 0.03 eV/Å, on 4 k-points and with a Gaussian smearing of 0.25 eV. Those runs had no spin. Hops in which atoms pass from site to site in a ring round the cell were left out. Each relaxed hop was traced from end to end, in steps that move no atom by more than about 1 Å, so a short one may have no points but its ends and its top. No frequencies were calculated. Each energy is a single point on 25 k-points, with a search for lower electronic states, extrapolated from a smearing of 0.15 eV. There the program solves a few k-points and interpolates to the rest, and the search's trials take a coarser mesh. The other methods are such single points on r²SCAN's deciding structures, on 25 k-points, scaled to their own volume of Rh: PBEsol (510 eV, lengths × 0.9943) and RPBE (510 eV, lengths × 1.0142). Lengths, charges and moments are r²SCAN's. A route is a chain of hops that carries O on without end, at least partly along the named direction, and its migration barrier is its highest point over that defect's lowest form. Each activation energy counts from the lowest state in its own cell, so where the interface binds the mover it can have a higher one than the crystal and still carry more. An activation energy adds the cost of forming that defect from the lowest state of O in the same cell, with the host's atoms taken from or given to the perfect crystal. O was made to travel only as an interstitial.", "known_errors": "In random cases without a gap, a second search, twice as hard and on another potential, changed the easiest direction's value by 0.03 eV on average (2% of the mean value), and by over 0.1 eV in 4 of 32, and the other direction's by 0.02 eV on average (1% of the mean value), and by over 0.1 eV in 3 of 32. In tests, mostly of metals' grain boundaries, a new search in a cell of about twice the area changed the easiest direction's value by 0.15 eV on average (8% of the mean value), and by over 0.1 eV in 7 of 12, and the other direction's by 0.13 eV on average (6% of the mean value), and by over 0.1 eV in 3 of 11. One ordered boundary or interface at 0 K isn't a real one, which is more disordered and has many routes.", "lab_check": "This sort missed its lab check, of activation energies along wires' interfaces. Differences between liners or caps were off by 0.39 eV, or 128% of their measured size. Real liners and caps are often amorphous, and ours are crystals.", "clean_interface": {"method": "r²SCAN", "surface_cells_of_wire_and_partner": [16, 13], "angle_between_their_shortest_lattice_vectors_deg": 13.9, "wire_strain_percent": 0, "partner_principal_strains_percent": [-0.4, -0.4], "wire_thickness_A": 13.2, "partner_thickness_A": 9.4, "wire_atoms_in_a_full_layer": 16, "wire_atoms_added_at_the_interface": 0, "wires_outer_layers": [{"atoms": 16, "spacing_from_the_partners_first_layer_A": 2.15}], "pairs_across_the_interface": {"Rh-N": {"shortest_A": 3.32}, "Rh-Ti": {"shortest_A": 2.34, "within_3.62_A": {"pairs_per_nm2": 54.0, "mean_A": 2.91}}}, "work_of_separation_J_m2": 5.56, "work_of_parting_one_layer_within_the_wire_J_m2": 3.4, "found_by": "learned potentials' searches over translations and the number of the wire's atoms, with the lowest forms relaxed in r²SCAN. The orientation and termination were chosen, and the interface was kept sharp."}, "in_the_perfect_crystal": [{"defect": "O on a site", "searched": {"PET-MAD": {"starts": 5, "forms": 1}, "r²SCAN": {"forms": 1}}, "forms": [{"form": "A", "O": {"neighbours_A": {"Rh": [1.97, 1.97, 1.97]}, "next_atom_beyond_those_A": 2.9, "Voronoi_volume_A3": 12.9, "from_the_nearest_Rh_site_A": 1.05, "Bader_charge_e": -0.8}, "over_the_lowest_form_eV": {"r²SCAN": 0.0}}], "lowest_form_over_the_lowest_state_of_O_here_eV": {"r²SCAN": 0.28, "PBEsol": 0.25, "RPBE": 0.17}}, {"defect": "O as an interstitial", "searched": {"PET-MAD": {"starts": 23, "forms": 2, "paths": 8}, "r²SCAN": {"forms": 2, "paths": 1}}, "forms": [{"form": "A", "O": {"neighbours_A": {"Rh": [1.91, 1.91, 1.91, 1.91]}, "next_atom_beyond_those_A": 3.17, "Voronoi_volume_A3": 10.2, "Bader_charge_e": -0.87}, "over_the_lowest_form_eV": {"r²SCAN": 0.0}}, {"form": "B", "O": {"neighbours_A": {"Rh": [2.05, 2.05, 2.05, 2.05, 2.05, 2.05]}, "next_atom_beyond_those_A": 3.33, "Voronoi_volume_A3": 8.6, "Bader_charge_e": -0.92}, "over_the_lowest_form_eV": {"r²SCAN": 0.99}}], "lowest_form_over_the_lowest_state_of_O_here_eV": {"r²SCAN": 0.0, "PBEsol": 0.0, "RPBE": 0.0}, "main_hops": [{"hop": 1, "between_forms": ["A", "B"], "atoms_that_move_A": [["O", 1.64]], "O_at_the_top": {"neighbours_A": {"Rh": [1.88, 1.88, 1.88]}, "next_atom_beyond_those_A": 2.52, "Voronoi_volume_A3": 9.6, "Bader_charge_e": -0.89}, "top_over_its_two_ends_eV": {"r²SCAN": [1.53, 0.53]}, "top_over_the_lowest_form_eV": {"r²SCAN": 1.53}}], "lowest_route_in_any_direction": {"hops_in_a_repeat": 2, "repeat_A": 2.69, "highest_hop": 1, "migration_barrier_eV": {"r²SCAN": 1.53, "PBEsol": 1.48, "RPBE": 1.33}}}], "at_the_interface": [{"defect": "O on a site", "searched": {"PET-MAD": {"starts": 28, "forms": 14}, "r²SCAN": {"forms": 2}}, "forms": [{"form": "A", "O": {"height_A": 0.08, "neighbours_A": {"Ti": [1.91, 1.98, 1.99], "Rh": [2.12]}, "next_atom_beyond_those_A": 2.71, "Voronoi_volume_A3": 12.1, "from_the_nearest_Rh_site_A": 1.37, "Bader_charge_e": -1.21}, "over_the_lowest_form_eV": {"r²SCAN": 0.0}}, {"form": "B", "O": {"height_A": 0.16, "neighbours_A": {"Ti": [1.87, 1.98, 2.01], "Rh": [2.01]}, "next_atom_beyond_those_A": 2.65, "Voronoi_volume_A3": 11.5, "from_the_nearest_Rh_site_A": 1.78, "Bader_charge_e": -1.21}, "over_the_lowest_form_eV": {"r²SCAN": 0.02}}], "lowest_form_over_the_lowest_state_of_O_here_eV": {"r²SCAN": 0.49, "PBEsol": 0.68, "RPBE": 0.44}}, {"defect": "O as an interstitial", "searched": {"PET-MAD": {"starts": 166, "forms": 44, "paths": 82}, "r²SCAN": {"forms": 9, "paths": 10, "further_tops_looked_at": 1}}, "forms": [{"form": "A", "O": {"height_A": 0.27, "neighbours_A": {"Ti": [1.97, 1.97, 1.97], "Rh": [2.24, 2.24, 2.25]}, "next_atom_beyond_those_A": 2.63, "Voronoi_volume_A3": 9.5, "Bader_charge_e": -1.19}, "over_the_lowest_form_eV": {"r²SCAN": 0.0}}, {"form": "B", "O": {"height_A": 0.31, "neighbours_A": {"Ti": [1.94, 1.94, 1.95], "Rh": [2.04, 2.2]}, "next_atom_beyond_those_A": 2.58, "Voronoi_volume_A3": 9.1, "Bader_charge_e": -1.19}, "over_the_lowest_form_eV": {"r²SCAN": 0.05}}, {"form": "C", "O": {"height_A": 0.25, "neighbours_A": {"Ti": [1.93, 1.94, 2.0], "Rh": [2.05, 2.18]}, "next_atom_beyond_those_A": 2.42, "Voronoi_volume_A3": 8.8, "Bader_charge_e": -1.2}, "over_the_lowest_form_eV": {"r²SCAN": 0.27}}, {"form": "D", "O": {"height_A": 0.12, "neighbours_A": {"Ti": [1.96, 1.99, 2.0], "Rh": [2.08, 2.14, 2.36], "N": [2.31]}, "next_atom_beyond_those_A": 3.09, "Voronoi_volume_A3": 9.2, "Bader_charge_e": -1.19}, "over_the_lowest_form_eV": {"r²SCAN": 0.37}}, {"form": "E", "O": {"height_A": 0.3, "neighbours_A": {"Ti": [1.89, 1.9, 1.94], "Rh": [1.9], "N": [2.21]}, "next_atom_beyond_those_A": 2.63, "Voronoi_volume_A3": 9.2, "Bader_charge_e": -1.17}, "over_the_lowest_form_eV": {"r²SCAN": 0.82}}, {"form": "F", "O": {"height_A": 0.31, "neighbours_A": {"Ti": [1.88, 1.91, 1.93], "Rh": [1.89], "N": [2.21]}, "next_atom_beyond_those_A": 2.6, "Voronoi_volume_A3": 9.2, "Bader_charge_e": -1.18}, "over_the_lowest_form_eV": {"r²SCAN": 0.88}}], "lowest_form_over_the_lowest_state_of_O_here_eV": {"r²SCAN": 0.0, "PBEsol": 0.0, "RPBE": 0.0}, "main_hops": [{"hop": 1, "between_forms": ["B", "D"], "atoms_that_move_A": [["O", 1.78]], "O_at_the_top": {"height_A": 0.25, "neighbours_A": {"Ti": [1.84, 1.88], "Rh": [1.97]}, "next_atom_beyond_those_A": 2.31, "Voronoi_volume_A3": 9.6, "Bader_charge_e": -1.15}, "top_over_its_two_ends_eV": {"r²SCAN": [1.21, 0.89]}, "top_over_the_lowest_form_eV": {"r²SCAN": 1.26}}, {"hop": 2, "between_forms": ["E", "C"], "atoms_that_move_A": [["O", 1.7]], "O_at_the_top": {"height_A": 0.37, "neighbours_A": {"Ti": [1.82, 1.84], "Rh": [1.89]}, "next_atom_beyond_those_A": 2.26, "Voronoi_volume_A3": 9.8, "Bader_charge_e": -1.15}, "top_over_its_two_ends_eV": {"r²SCAN": [0.51, 1.06]}, "top_over_the_lowest_form_eV": {"r²SCAN": 1.33}}, {"hop": 3, "between_forms": ["F", "B"], "atoms_that_move_A": [["O", 1.68]], "O_at_the_top": {"height_A": 0.37, "neighbours_A": {"Ti": [1.82, 1.85], "Rh": [1.89]}, "next_atom_beyond_those_A": 2.26, "Voronoi_volume_A3": 9.9, "Bader_charge_e": -1.15}, "top_over_its_two_ends_eV": {"r²SCAN": [0.45, 1.29]}, "top_over_the_lowest_form_eV": {"r²SCAN": 1.34}}, {"hop": 4, "between_forms": ["C", "F"], "atoms_that_move_A": [["O", 1.71]], "O_at_the_top": {"height_A": 0.22, "neighbours_A": {"Ti": [1.87, 1.88], "Rh": [1.94]}, "next_atom_beyond_those_A": 2.24, "Voronoi_volume_A3": 9.0, "Bader_charge_e": -1.16}, "top_over_its_two_ends_eV": {"r²SCAN": [1.13, 0.52]}, "top_over_the_lowest_form_eV": {"r²SCAN": 1.4}}], "lowest_route_along_[-101]": {"hops_in_a_repeat": 8, "repeat_A": {"[-101]": 10.75, "[1-21]": 0.0}, "highest_hop": 4, "migration_barrier_eV": {"r²SCAN": 1.4, "PBEsol": 1.29, "RPBE": 1.2}}, "lowest_route_along_[1-21]": {"hops_in_a_repeat": 8, "repeat_A": {"[-101]": 5.38, "[1-21]": 9.31}, "highest_hop": 4, "migration_barrier_eV": {"r²SCAN": 1.4, "PBEsol": 1.29, "RPBE": 1.2}}}], "result": {"in the perfect crystal": {"carried_in_r²SCAN_by": "O as an interstitial", "activation_energy_eV": {"r²SCAN": 1.53, "PBEsol": 1.48, "RPBE": 1.33}}, "along [-101]": {"carried_in_r²SCAN_by": "O as an interstitial", "activation_energy_eV": {"r²SCAN": 1.4, "PBEsol": 1.29, "RPBE": 1.2}}, "along [1-21]": {"carried_in_r²SCAN_by": "O as an interstitial", "activation_energy_eV": {"r²SCAN": 1.4, "PBEsol": 1.29, "RPBE": 1.2}}, "segregation_energy_eV_negative_if_bound": {"r²SCAN": -2.79, "PBEsol": -2.91, "RPBE": -2.61}, "easiest_top_over_the_lowest_state_in_the_perfect_crystal_eV": {"r²SCAN": -1.39, "PBEsol": -1.61, "RPBE": -1.42}, "easiest_direction_less_the_perfect_crystal_eV": {"r²SCAN": -0.13, "PBEsol": -0.19, "RPBE": -0.14}, "agreement": "The methods agree on the sign. In r²SCAN, PBEsol and RPBE the activation energy is lower along the interface. They span 0.06 eV, or 32% of the largest.", "with_the_segregation_energy_counted": {"about": "That difference plus the segregation energy is the change in the activation energy of the flux of O, while it's dilute and in equilibrium with the perfect crystal. A strongly bound one soon fills its sites, and then gains less.", "easiest_direction_less_the_perfect_crystal_eV": {"r²SCAN": -2.91, "PBEsol": -3.1, "RPBE": -2.75}, "agreement": "The methods agree on the sign. In r²SCAN, PBEsol and RPBE that flux has a lower activation energy along the interface. They span 0.35 eV, or 11% of the largest."}, "log10_rates": {"about": "The common logarithm of (kT/h) exp(−E/kT), per second, with that activation energy as E. The prefactor is assumed, and entropies and correlation are left out, so it may be off by a few powers of ten.", "at_100_C": {"easiest direction": {"r²SCAN": -6.0, "PBEsol": -4.5, "RPBE": -3.3, "spread": 2.7}, "perfect crystal": {"r²SCAN": -7.8, "PBEsol": -7.1, "RPBE": -5.1, "spread": 2.7}}, "at_400_C": {"easiest direction": {"r²SCAN": 2.7, "PBEsol": 3.5, "RPBE": 4.2, "spread": 1.5}, "perfect crystal": {"r²SCAN": 1.7, "PBEsol": 2.1, "RPBE": 3.2, "spread": 1.5}}}}, "structures": {"of": "O as an interstitial, at the interface, relaxed in r²SCAN", "cell_A": [[10.7495, 0.0, 0.0], [-5.3747, 9.3093, 0.0], [5.3747, -3.1031, 22.6404]], "interface_at_z_A": 11.32, "symbols": "Rh Rh Rh Rh Rh Rh Rh Rh Rh Rh Rh Rh Rh Rh Rh Rh N N N N N N N N N N N N N Ti Ti Ti Ti Ti Ti Ti Ti Ti Ti Ti Ti Ti Rh Rh Rh Rh Rh Rh Rh Rh Rh Rh Rh Rh Rh Rh Rh Rh Rh Rh Rh Rh Rh Rh Rh Rh Rh Rh Rh Rh Rh Rh Rh Rh Rh Rh Rh Rh Rh Rh Rh Rh Rh Rh Rh Rh Rh Rh Rh Rh Rh Rh Rh Rh Rh Rh Rh Rh Rh Rh Rh Rh Rh Rh Rh Rh Rh Rh Rh Rh Rh Rh Rh Rh Rh Rh Rh Rh Rh Rh Rh Rh Ti Ti Ti Ti Ti Ti Ti Ti Ti Ti Ti Ti Ti N N N N N N N N N N N N N Ti Ti Ti Ti Ti Ti Ti Ti Ti Ti Ti Ti Ti N N N N N N N N N N N N N Ti Ti Ti Ti Ti Ti Ti Ti Ti Ti Ti Ti Ti O", "lowest_form_A": [[-0.01, 6.21, 21.76], [3.95, -0.75, 21.79], [2.63, 1.65, 21.8], [1.39, 3.95, 21.79], [2.73, 6.26, 21.79], [6.63, -0.76, 21.79], [5.28, 1.58, 21.92], [4.09, 3.95, 21.92], [5.47, 6.21, 21.8], [9.43, -0.79, 21.76], [8.0, 1.46, 21.8], [6.73, 3.8, 21.92], [8.09, 6.13, 21.79], [12.08, -0.73, 21.76], [10.71, 1.54, 21.76], [9.42, 3.81, 21.79], [9.93, 3.37, 18.46], [12.0, 1.18, 18.49], [2.04, 4.05, 18.47], [14.06, -0.97, 18.46], [4.16, 1.89, 18.52], [4.92, 4.77, 18.52], [-0.01, 6.21, 18.44], [6.21, -0.24, 18.47], [7.03, 2.67, 18.52], [7.85, 5.52, 18.47], [8.24, -2.38, 18.46], [9.1, 0.5, 18.49], [11.13, -1.67, 18.49], [8.7, 2.19, 19.66], [10.74, 0.0, 19.64], [11.54, 2.84, 19.67], [12.8, -2.11, 19.67], [2.91, 0.68, 19.66], [3.64, 3.53, 19.66], [9.51, 5.06, 19.66], [4.99, -1.45, 19.66], [5.87, 1.4, 19.66], [6.59, 4.39, 19.66], [1.61, 5.72, 19.66], [7.88, -0.72, 19.67], [4.5, 6.45, 19.66], [-4.04, 8.57, 1.41], [-0.03, 1.54, 1.41], [-1.39, 3.88, 1.44], [-2.7, 6.26, 1.43], [-1.33, 8.58, 1.44], [2.66, 1.56, 1.4], [1.3, 3.86, 1.43], [-0.01, 6.21, 1.47], [1.38, 8.52, 1.43], [5.39, 1.56, 1.4], [4.01, 3.87, 1.4], [2.71, 6.18, 1.44], [4.05, 8.52, 1.41], [8.06, 1.54, 1.4], [6.7, 3.9, 1.4], [5.38, 6.22, 1.4], [-2.7, 7.78, 3.6], [1.33, 0.79, 3.59], [-0.02, 3.1, 3.6], [-1.36, 5.44, 3.61], [0.0, 7.77, 3.61], [4.03, 0.8, 3.6], [2.68, 3.1, 3.6], [1.34, 5.42, 3.61], [2.7, 7.75, 3.6], [6.72, 0.78, 3.6], [5.37, 3.11, 3.6], [4.04, 5.43, 3.6], [5.38, 7.77, 3.59], [9.4, 0.77, 3.59], [8.04, 3.1, 3.6], [6.71, 5.44, 3.6], [-1.36, 7.0, 5.76], [2.68, 0.01, 5.79], [1.33, 2.32, 5.79], [-0.01, 4.64, 5.76], [1.36, 6.99, 5.76], [5.38, 0.02, 5.78], [4.03, 2.33, 5.8], [2.68, 4.64, 5.78], [4.03, 6.98, 5.79], [8.07, 0.01, 5.79], [6.71, 2.34, 5.8], [5.36, 4.66, 5.8], [6.7, 7.0, 5.79], [10.74, 0.01, 5.8], [9.39, 2.33, 5.79], [8.04, 4.67, 5.78], [-0.0, 6.21, 7.85], [4.05, -0.74, 7.94], [2.7, 1.55, 8.0], [1.34, 3.84, 7.94], [2.7, 6.18, 7.93], [6.75, -0.75, 7.94], [5.39, 1.57, 7.99], [4.03, 3.86, 7.99], [5.36, 6.2, 8.0], [9.41, -0.78, 8.0], [8.05, 1.57, 8.0], [6.69, 3.9, 7.99], [8.02, 6.24, 7.94], [12.09, -0.75, 8.0], [10.73, 1.55, 8.0], [9.36, 3.89, 7.94], [1.33, 5.38, 9.99], [0.04, 7.78, 9.99], [4.1, 0.76, 10.28], [2.63, 3.06, 10.28], [3.98, 5.38, 10.27], [2.72, 7.68, 10.26], [6.78, 0.76, 10.28], [5.37, 3.11, 10.3], [6.7, 5.51, 10.28], [5.4, 7.78, 10.3], [9.4, 0.75, 10.3], [8.03, 3.19, 10.28], [-1.39, 5.47, 9.99], [-2.64, 7.84, 10.26], [1.31, 0.8, 10.3], [-0.1, 3.12, 10.26], [7.4, 7.14, 12.41], [9.48, 4.92, 12.38], [4.88, -1.36, 12.38], [0.86, 2.86, 12.41], [1.74, 5.77, 12.38], [7.84, -0.67, 12.41], [2.85, 0.73, 12.4], [3.75, 3.6, 12.41], [4.57, 6.47, 12.4], [10.74, 0.0, 12.42], [5.75, 1.46, 12.41], [6.6, 4.26, 12.41], [8.68, 2.12, 12.4], [-1.68, 6.67, 13.57], [0.44, 4.54, 13.57], [1.22, 7.43, 13.57], [2.5, 2.39, 13.6], [3.32, 5.26, 13.6], [9.49, -1.17, 13.58], [4.52, 0.26, 13.61], [5.37, 3.11, 13.63], [6.18, 5.95, 13.6], [12.39, -0.49, 13.58], [7.42, 0.98, 13.6], [8.25, 3.8, 13.61], [10.35, 1.68, 13.58], [7.83, 5.48, 14.79], [9.91, 3.34, 14.78], [-0.01, 6.21, 14.78], [11.99, 1.19, 14.8], [2.08, 4.06, 14.79], [2.9, 6.93, 14.78], [3.29, -0.95, 14.78], [4.13, 1.91, 14.8], [4.94, 4.78, 14.79], [11.14, -1.67, 14.8], [6.19, -0.22, 14.79], [7.02, 2.64, 14.8], [9.09, 0.49, 14.8], [9.5, 5.01, 16.02], [11.58, 2.87, 16.03], [1.65, 5.74, 16.02], [2.89, 0.71, 16.04], [3.71, 3.58, 16.05], [4.53, 6.45, 16.04], [4.95, -1.43, 16.02], [5.78, 1.44, 16.05], [6.6, 4.3, 16.05], [12.8, -2.15, 16.03], [7.84, -0.7, 16.03], [8.68, 2.16, 16.04], [10.74, 0.0, 16.03], [8.27, 3.84, 17.29], [10.34, 1.68, 17.27], [0.41, 4.54, 17.28], [12.4, -0.49, 17.27], [2.48, 2.38, 17.29], [3.29, 5.26, 17.29], [9.09, 6.68, 17.28], [4.55, 0.23, 17.29], [5.37, 3.11, 17.32], [6.18, 5.98, 17.29], [6.6, -1.9, 17.28], [7.45, 0.97, 17.29], [9.49, -1.18, 17.27], [5.36, -3.1, 11.59]], "top_of_the_easiest_route_A": [[-0.01, 6.21, 21.76], [3.95, -0.75, 21.79], [2.63, 1.65, 21.8], [1.39, 3.95, 21.79], [2.73, 6.26, 21.79], [6.63, -0.76, 21.79], [5.28, 1.58, 21.92], [4.09, 3.95, 21.92], [5.47, 6.21, 21.8], [9.43, -0.79, 21.76], [8.0, 1.46, 21.8], [6.73, 3.8, 21.92], [8.09, 6.13, 21.79], [12.08, -0.73, 21.76], [10.71, 1.54, 21.76], [9.42, 3.81, 21.79], [9.93, 3.37, 18.46], [12.0, 1.18, 18.49], [2.04, 4.05, 18.47], [14.06, -0.97, 18.46], [4.16, 1.89, 18.52], [4.92, 4.77, 18.52], [-0.01, 6.21, 18.44], [6.21, -0.24, 18.47], [7.03, 2.67, 18.52], [7.85, 5.52, 18.47], [8.24, -2.38, 18.46], [9.1, 0.5, 18.49], [11.13, -1.67, 18.49], [8.7, 2.19, 19.66], [10.74, 0.0, 19.64], [11.54, 2.84, 19.67], [12.8, -2.11, 19.67], [2.91, 0.68, 19.66], [3.64, 3.53, 19.66], [9.51, 5.06, 19.66], [4.99, -1.45, 19.66], [5.87, 1.4, 19.66], [6.59, 4.39, 19.66], [1.61, 5.72, 19.66], [7.88, -0.72, 19.67], [4.5, 6.45, 19.66], [-4.04, 8.56, 1.42], [-0.04, 1.54, 1.41], [-1.4, 3.87, 1.43], [-2.7, 6.25, 1.43], [-1.34, 8.57, 1.44], [2.65, 1.55, 1.4], [1.29, 3.85, 1.42], [-0.01, 6.2, 1.47], [1.37, 8.51, 1.43], [5.38, 1.55, 1.4], [4.01, 3.86, 1.39], [2.7, 6.17, 1.43], [4.04, 8.51, 1.41], [8.06, 1.53, 1.4], [6.7, 3.89, 1.4], [5.38, 6.22, 1.4], [-2.7, 7.77, 3.61], [1.32, 0.77, 3.6], [-0.03, 3.09, 3.6], [-1.37, 5.42, 3.61], [-0.01, 7.75, 3.61], [4.02, 0.78, 3.6], [2.67, 3.09, 3.59], [1.33, 5.4, 3.59], [2.69, 7.73, 3.6], [6.7, 0.76, 3.59], [5.36, 3.1, 3.59], [4.03, 5.41, 3.59], [5.37, 7.75, 3.6], [9.39, 0.76, 3.6], [8.03, 3.09, 3.6], [6.7, 5.43, 3.6], [-1.37, 6.98, 5.78], [2.67, -0.01, 5.79], [1.32, 2.3, 5.78], [-0.03, 4.63, 5.77], [1.33, 6.94, 5.75], [5.37, -0.01, 5.77], [4.01, 2.31, 5.78], [2.66, 4.62, 5.78], [4.01, 6.96, 5.79], [8.06, -0.02, 5.76], [6.7, 2.32, 5.76], [5.35, 4.64, 5.78], [6.69, 6.98, 5.79], [10.73, -0.02, 5.79], [9.39, 2.32, 5.77], [8.03, 4.66, 5.78], [-0.02, 6.18, 7.92], [4.04, -0.77, 7.97], [2.68, 1.53, 7.99], [1.31, 3.83, 7.96], [2.66, 6.14, 7.96], [6.74, -0.83, 7.91], [5.35, 1.56, 7.92], [4.0, 3.84, 7.96], [5.34, 6.18, 7.99], [9.4, -0.82, 7.99], [8.05, 1.55, 7.91], [6.67, 3.89, 7.96], [8.02, 6.23, 7.96], [12.09, -0.78, 8.0], [10.72, 1.54, 7.98], [9.35, 3.88, 7.96], [1.26, 5.34, 10.14], [0.06, 7.69, 10.14], [4.07, 0.75, 10.26], [2.62, 3.04, 10.26], [3.96, 5.35, 10.26], [2.72, 7.65, 10.27], [6.69, 0.65, 9.94], [5.32, 3.11, 10.25], [6.68, 5.49, 10.26], [5.39, 7.76, 10.3], [9.44, 0.7, 10.2], [8.04, 3.16, 10.16], [-1.39, 5.48, 10.13], [-2.66, 7.82, 10.24], [1.3, 0.78, 10.3], [-0.13, 3.08, 10.26], [7.41, 7.13, 12.39], [9.53, 4.95, 12.4], [4.88, -1.37, 12.4], [0.89, 2.9, 12.4], [1.72, 5.83, 12.39], [7.82, -0.56, 12.4], [2.83, 0.74, 12.39], [3.75, 3.61, 12.4], [4.56, 6.49, 12.38], [10.74, 0.02, 12.41], [5.66, 1.46, 12.43], [6.6, 4.28, 12.39], [8.81, 2.18, 12.47], [-1.67, 6.66, 13.54], [0.46, 4.57, 13.54], [1.22, 7.46, 13.54], [2.5, 2.4, 13.6], [3.32, 5.28, 13.58], [9.47, -1.16, 13.57], [4.5, 0.25, 13.62], [5.37, 3.11, 13.62], [6.18, 5.95, 13.58], [12.38, -0.49, 13.57], [7.44, 0.98, 13.77], [8.26, 3.82, 13.58], [10.4, 1.68, 13.61], [7.85, 5.49, 14.77], [9.95, 3.37, 14.8], [-0.0, 6.22, 14.74], [12.0, 1.2, 14.8], [2.07, 4.08, 14.77], [2.88, 6.96, 14.77], [3.28, -0.96, 14.78], [4.13, 1.92, 14.81], [4.94, 4.78, 14.78], [11.15, -1.68, 14.78], [6.18, -0.24, 14.82], [7.03, 2.64, 14.83], [9.11, 0.49, 14.84], [9.51, 5.03, 16.02], [11.59, 2.88, 16.03], [1.65, 5.74, 16.02], [2.89, 0.71, 16.05], [3.72, 3.59, 16.05], [4.53, 6.45, 16.03], [4.95, -1.43, 16.02], [5.78, 1.45, 16.06], [6.6, 4.31, 16.05], [12.8, -2.15, 16.02], [7.85, -0.7, 16.04], [8.69, 2.17, 16.05], [10.75, 0.0, 16.04], [8.27, 3.84, 17.3], [10.34, 1.69, 17.28], [0.42, 4.54, 17.28], [12.39, -0.48, 17.27], [2.48, 2.38, 17.29], [3.29, 5.25, 17.29], [9.09, 6.68, 17.27], [4.54, 0.24, 17.3], [5.37, 3.11, 17.32], [6.18, 5.98, 17.28], [6.6, -1.9, 17.28], [7.45, 0.97, 17.3], [9.49, -1.19, 17.27], [7.31, 1.55, 11.54]]}, "run_times": ["search for forms and paths on the learned potential PET-MAD, 15 runs (108 to 188 atoms): 3 to 353 s each on 8 vCPUs (AMD EPYC, Intel Xeon).", "search for forms and paths on the learned potential PET-MAD (188 atoms): 2,123 s on 16 vCPUs (Intel Xeon).", "r²SCAN relaxations of forms, paths and saddles in the DFT code, 21 runs (187 to 188 atoms): 138 to 3,630 s each on 16 vCPUs (AMD EPYC, AMD EPYC 9755, Intel Xeon, Intel Xeon Platinum 8259CL, Intel Xeon Platinum 8488C).", "r²SCAN single point, with a search for lower electronic states, in the DFT code, 6 runs (108 to 187 atoms): 495 to 1,816 s each on 16 vCPUs (AMD EPYC, Intel Xeon, Intel Xeon 6975P-C).", "PBEsol stresses of the perfect crystal, for its lattice, in the DFT code (1 atoms): 6 s on 16 vCPUs (AMD EPYC).", "PBEsol single point, with a search for lower electronic states, in the DFT code, 5 runs (108 to 187 atoms): 155 to 1,019 s each on 16 vCPUs (AMD EPYC, AMD EPYC 9R45, Intel Xeon).", "RPBE stresses of the perfect crystal, for its lattice, in the DFT code (1 atoms): 5 s on 16 vCPUs (AMD EPYC).", "RPBE single point, with a search for lower electronic states, in the DFT code, 5 runs (108 to 187 atoms): 250 to 1,176 s each on 16 vCPUs (AMD EPYC, AMD EPYC 9755, AMD EPYC 9R45, Intel Xeon).", "r²SCAN single point, with a search for lower electronic states, in the DFT code, 10 runs (188 atoms): 84 to 140 s each on one H100.", "PBEsol single point, with a search for lower electronic states, in the DFT code, 4 runs (108 to 188 atoms): 22 to 73 s each on one H100.", "RPBE single point, with a search for lower electronic states, in the DFT code, 4 runs (108 to 188 atoms): 24 to 97 s each on one H100.", "r²SCAN single point, with a search for lower electronic states, in the DFT code, in which at least one calculation stopped for want of memory: 199 s on 16 vCPUs (AMD EPYC 9755).", "r²SCAN single point, with a search for lower electronic states, in the DFT code (187 atoms): 2,566 s on 32 vCPUs (AMD EPYC 9755).", "PBEsol single point, with a search for lower electronic states, in the DFT code, in which at least one calculation stopped for want of memory: 113 s on 16 vCPUs (Intel Xeon 6975P-C).", "PBEsol single point, with a search for lower electronic states, in the DFT code (187 atoms): 1,227 s on 32 vCPUs (AMD EPYC 9755).", "RPBE single point, with a search for lower electronic states, in the DFT code, in which at least one calculation stopped for want of memory: 99 s on 16 vCPUs (Intel Xeon 6975P-C).", "RPBE single point, with a search for lower electronic states, in the DFT code (187 atoms): 831 s on 32 vCPUs (AMD EPYC).", "r²SCAN relaxations of forms, paths and saddles in the DFT code, 4 runs (108 to 109 atoms): 280 to 502 s each on 8 vCPUs (AMD EPYC, AMD EPYC 9755, Intel Xeon).", "r²SCAN single point, with a search for lower electronic states, in the DFT code (108 atoms): 37 s on one H200."]}